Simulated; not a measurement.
{"formula": "Ba4Cr2NbS9", "space_group": "P321", "property": "effective masses", "method": {"name": "r²SCAN without spin–orbit coupling or phonons, as the bare bands' conductivity masses, averaged over each edge's carriers at 300 K", "program": "The DFT code and BoltzTraP2 26.3.1", "known_error": "We have no test on magnets, whose masses depend strongly on the functional."}, "notes": ["A carrier's mass is the harmonic mean over directions.", "The distance to the next band is the least at one k-point, among the states within 0.1 eV of the edge.", "A density-of-states mass is that of one band with both spins which would hold as many carriers.", "The moments are held in their order, which a real crystal may have lost at 300 K. Another order, even of nearly the same energy, can halve or double a heavy mass.", "The remaining notes are on the crystal's structure and ground state.", "r²SCAN can choose the wrong magnetic order, or give one to a crystal that really has none."], "caution": "Some of these results are doubtful; see the notes after them.", "values": {"electron_mass_mₑ": 2.8, "electron_masses_by_direction_mₑ": {"in the ab plane": 44, "along c": 0.96}, "electron_density_of_states_mass_mₑ": 4.8, "effective_density_of_conduction_states_at_300_K_per_cm3": 2.7e+20, "conduction_bottom_at": "K", "distance_to_the_next_conduction_band_of_its_spin_eV": 0.0, "distance_to_the_conduction_bottom_of_the_other_spin_eV": 0.02, "hole_mass_mₑ": 1.5, "hole_masses_by_direction_mₑ": {"in the ab plane": 15, "along c": 0.54}, "hole_density_of_states_mass_mₑ": 1.8, "effective_density_of_valence_states_at_300_K_per_cm3": 6.2e+19, "valence_top_at": "A", "distance_to_the_next_valence_band_of_its_spin_eV": 0.0, "distance_to_the_valence_top_of_the_other_spin_eV": 0.08}, "structure": {"cell": {"a": 11.971, "c": 9.377}, "sites": [["Ba", "3e", 0.3782, 0, 0], ["Ba", "3f", 0.3168, 0, 0.5], ["Ba", "6g", 0.0444, 0.7072, 0.2433], ["Cr", "2c", 0, 0, 0.3336], ["Cr", "2d", "1/3", "2/3", 0.101], ["Cr", "2d", "1/3", "2/3", 0.4356], ["Nb", "1a", 0, 0, 0], ["Nb", "2d", "1/3", "2/3", 0.7554], ["S", "3f", 0.8444, 0, 0.5], ["S", "6g", 0.014, 0.1648, 0.8234], ["S", "6g", 0.1643, 0.5196, 0.2671], ["S", "6g", 0.188, 0.6889, 0.5878], ["S", "6g", 0.1872, 0.6877, 0.9416]], "relaxed_in": "r²SCAN", "starting_structure": "a guess, made by putting other elements into another crystal's structure, and relaxing or resizing it with learned potentials"}, "ground_state": {"method": "r²SCAN", "program": "dft", "energy_above_hull_meV_per_atom": 0, "magnetic_order": "ferrimagnetic", "kind_of_order_is_decided_in_this_method": false}, "notes_on_the_results": {"notes": ["The gap of these bands, 0.57 eV, is well under HSE06's, 1.35, but HSE06 can overstate the gaps of such compounds, so either may be the nearer.", "The real crystal may be a metal, without these band edges.", "The remaining notes are on the crystal's structure and ground state.", "The magnetic order is undecided, since the lowest states are too close to rank with confidence.", "Without a U, the gap in r²SCAN of a compound with moments on an open d shell can be several times too narrow."]}, "run_times": {"this_property": ["r²SCAN single point with band energies, 8 runs (48 atoms, 48 k-points, spin-polarised): from 69 s (bands at 12 k-points) to 9.4 min (bands at 160 k-points) on 16 vCPUs (AMD EPYC), summing to 51 min.", "BoltzTraP2, band interpolation and Boltzmann transport (48 atoms, 15 bands, 293 irreducible k-points): 3 s on 4 vCPUs (AMD EPYC).", "Together these used 14 vCPU-hours."]}}